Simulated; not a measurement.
{"material": "Imma Zn₂SnO₄(101) [spinel (111)] on R-3m Ca₂Pt₃O₈(0001)", "family": "junctions of semiconductors and insulators", "design": {"substrate": "Ca2Pt3O8", "film": "Zn2SnO4", "fit": 1}, "method": "One abrupt interface between two stoichiometric slabs in vacuum, at 0 K, with the film strained to the substrate. Indices are on the axes of each space group's standard setting. Each crystal was relaxed beforehand in r²SCAN+rVV10 in VASP. The learned potential PET-MAD ranked its faces and endings, and with D3 chose the arrangement, and but for magnetic metals and some other magnets set the film's thinning and inner displacements and each slab's far face, which DFT holds as they are. r²SCAN+rVV10 in our DFT code (PAW, 480 eV, dipole correction) relaxed up to 6 Å on each side of the interface, and the same atoms of each slab alone, for up to three pairs of endings. The values are those of the pair with the highest work of separation less the cost of its two cuts, which is the potential's less what the bare slabs gain in DFT. That pair's bare film is then compared, by its shape, with a table, made once beforehand, of the substrates that this library's calculations relaxed for the same cut of its face. Here the most like of them lies clearly above the lowest in a cell that tiles this one, of those with no more paired anions. So the film is also started from that lowest slab, strained to fit, and relaxed and run in the same way as the search's. It ends 0.16 J/m² lower, so the work of separation, the film's bare levels and the dipole are that film's. The field that carries the film's band edges to the interface in the joined cell is still fitted with the search's own film. Band edges are those of the unstrained bulk crystals in HSE06, plus any spin–orbit shift, lined up by the atoms' potentials in each slab's middle, and followed to the interface along any field there. The spin–orbit shifts of Ca₂Pt₃O₈ and Zn₂SnO₄ are from r²SCAN in VASP.", "check_against_measurements": {"summary": "The valence offsets were compared with published measurements on 103 pairs, whatever face was measured, and the conduction offsets on 40, many of them derived from measured gaps. They were 0.91 and 0.93 eV off (root mean square). Half of the valence offsets were within 0.38 eV, but 19 missed by over 1 eV, and the worst by 3.9 eV. Sorted afterwards, those with a face that is said to be made neutral by a partly filled plane, or with a warning of a field, did no better than predicting no change, and those with a gap of over 6 eV were about 1.2 eV off. The work and the dipole are unchecked. About a fifth of the library was added after this comparison: most of its magnets, ordered alloys and semimetals, every crystal of over 24 atoms, and those with Pr, Nd or a noble gas.", "properties": {"valence offset": {"bar": "missed, with a mean error in a change of 0.92 eV, against a bar of 0.35 and 1.76 for predicting no change", "least_change_taken_as_resolved": "0.95 eV"}, "conduction offset": {"bar": "missed, with a mean error in a change of 0.70 eV, against a bar of 0.35 and 1.42 for predicting no change", "least_change_taken_as_resolved": "0.95 eV"}}}, "known_limit": "Our DFT code often warns that a k-mesh, which is shifted off Γ, lacks the crystal's symmetry. For 107 bulk crystals with that warning, the HSE06 gaps were within 0.1 eV of VASP's. Its effect on the slabs is untested.", "warnings": ["Zn₂SnO₄ is a small ordered cell, which stands for a crystal whose mixed atoms are usually disordered. Its gap and band edges may differ from a random one's by a few tenths of an eV.", "Nothing tests how far the two crystals would react in time, or whether this interface could be grown. Other faces, endings or oxygen contents can give very different values."], "caution": "Some of these results are doubtful; see the notes after them.", "substrate": {"formula": "Ca2Pt3O8", "space_group": "R-3m", "lattice_lengths_A": [6.228, 6.228, 15.309], "face": "(0001)", "cells_in_the_ending": 1, "outer_planes_before_relaxing": "Ca, O₄ at 1.2 Å, Pt₃ at 2.2 Å", "on_the_relaxed_bare_face": "each element's outermost atom lies at a depth of 0.0 Å for Ca, 0.8 Å for O and 1.8 Å for Pt", "hse06_gap_eV": 2.94, "r2scan_rvv10_gap_without_spin_orbit_coupling_eV": 1.42, "spin_orbit_coupling_included": true, "bare_ionisation_energy_eV": 5.61, "bare_electron_affinity_eV": 2.68}, "film": {"formula": "Zn2SnO4", "space_group": "Imma", "lattice_lengths_A": [5.984, 6.236, 8.66], "face": "(101)", "cells_in_the_ending": 2, "outer_planes_before_relaxing": "Zn, Zn₂ at 0.7 Å, O₈ at 1.3 Å, Zn₂Sn₄ at 2.5 Å", "on_the_relaxed_bare_face": "each element's outermost atom lies at a depth of 0.0 Å for Zn, 0.3 Å for O and 1.4 Å for Sn", "note": "The lattice lengths are the unstrained crystal's, and the bare levels the strained film's.", "hse06_gap_eV": 2.82, "r2scan_rvv10_gap_without_spin_orbit_coupling_eV": 1.53, "spin_orbit_coupling_included": true, "bare_ionisation_energy_eV": 7.52, "bare_electron_affinity_eV": 4.71}, "fit": "2 cells of Zn₂SnO₄(101) on 2 of Ca₂Pt₃O₈(0001), with [1-1-1] along [1-210], in 67.2 Å² and 270 atoms; the film is strained by +2.5% and −0.1% in the plane and −0.9% along its normal", "values": {"valence_offset_eV": -1.0, "conduction_offset_eV": -1.12, "work_of_separation_J_per_m2": 1.57, "shortest_distance_across_A": 1.92, "interface_dipole_eV": 0.91, "alignment": "staggered (type II), with the lower conduction edge in Zn₂SnO₄ and the higher valence edge in Ca₂Pt₃O₈"}, "standard_errors": {}, "definitions": {"valence_offset_eV": "The film's valence edge less the substrate's.", "conduction_offset_eV": "The film's conduction edge less the substrate's.", "work_of_separation_J_per_m2": "The energy to part the interface into two relaxed slabs, with the film still strained.", "shortest_distance_across_A": "The shortest distance between an atom of the substrate and one of the film.", "interface_dipole_eV": "How far joining raises the film's levels against the substrate's, from where a common vacuum level puts them."}, "search": ["the learned potential PET-MAD, with D3's dispersion, relaxed 32 placings, and has a work of separation of 1.80 J/m² for this one, against its own bare slabs", "Ca₂Pt₃O₈ ends, before relaxing and in one cell of its face, in Ca, O₄ at 1.2 Å, Pt₃ at 2.2 Å", "Zn₂SnO₄(101) is made neutral by a partly filled outer plane, and ends, before relaxing and in 2 cells of its face, in Zn, Zn₂ at 0.7 Å, O₈ at 1.3 Å, Zn₂Sn₄ at 2.5 Å", "Zn₂SnO₄'s indices are on its ordered cell's axes, and its (101) is the (111) face of its parent spinel"], "other_endings": [], "bonding": "shortest distance across 1.92 Å (Zn–O, the film's atom first); contacts within 1.17 times their covalent radii and 0.7 Å of both atoms' shortest: Zn–O 4.5 per nm² at 1.92–2.03 Å, O–Ca 8.9 per nm² at 2.38–2.55 Å, Zn–Ca 3.0 per nm² at 3.01–3.02 Å", "structure": {"cell_A": [[6.228, 0.0, 0.0], [0.0, 10.786, 0.0], [0.0, 0.0, 64.0]], "symbols": "Ca O O O O Pt Pt Pt O O O O Ca Ca O O O O Pt Pt Pt O O O O Ca Ca O O O O Pt Pt Pt O O O O Ca Ca O O O O Pt Pt Pt O O O O Ca Ca O O O O Pt Pt Pt O O O O Ca Ca O O O O Pt Pt Pt O O O O Ca Ca O O O O Pt Pt Pt O O O O Ca Ca O O O O Pt Pt Pt O O O O Ca Ca O O O O Pt Pt Pt O O O O Ca Ca O O O O Pt Pt Pt O O O O Ca Zn Zn Zn O O O O O O O O Zn Sn Sn Zn Sn Sn O O O O O O O O Zn Zn Zn Zn Zn Zn O O O O O O O O Zn Sn Sn Zn Sn Sn O O O O O O O O Zn Zn Zn Zn Zn Zn O O O O O O O O Zn Sn Sn Zn Sn Sn O O O O O O O O Zn Zn Zn Zn Zn Zn O O O O O O O O Zn Sn Sn Zn Sn Sn O O O O O O O O Zn Zn Zn Zn Zn Zn O O O O O O O O Zn Sn Sn Zn Sn Sn O O O O O O O O Zn Zn Zn", "substrate_atoms": 130, "positions_from_the_learned_potential_A": [[6.22, 0.0, 7.58], [1.75, 1.01, 8.23], [4.47, 1.02, 8.22], [3.11, 3.38, 8.22], [0.0, 3.6, 8.3], [1.56, 2.7, 9.29], [3.11, 0.01, 9.29], [4.66, 2.7, 9.29], [3.11, 1.8, 10.28], [1.4, 4.41, 10.37], [4.82, 4.41, 10.37], [6.23, 1.98, 10.37], [0.0, 0.0, 11.55], [6.23, 3.6, 12.16], [1.72, 4.59, 13.3], [4.51, 4.59, 13.3], [0.0, 1.61, 13.3], [3.11, 1.8, 13.43], [4.67, 0.9, 14.39], [3.11, 3.6, 14.39], [1.56, 0.9, 14.39], [0.0, 0.0, 15.36], [4.51, 2.6, 15.49], [1.72, 2.6, 15.49], [3.11, 0.19, 15.49], [0.0, 3.6, 16.62], [3.11, 1.8, 17.27], [4.83, 2.79, 18.41], [1.39, 2.79, 18.41], [0.0, 5.21, 18.41], [3.11, 5.39, 18.53], [4.67, 4.49, 19.5], [0.0, 1.8, 19.5], [1.56, 4.49, 19.5], [0.0, 3.6, 20.46], [1.39, 0.8, 20.59], [4.83, 0.8, 20.59], [3.11, 3.78, 20.59], [3.11, 1.8, 21.72], [0.0, 0.0, 22.38], [1.72, 0.99, 23.51], [4.51, 0.99, 23.51], [3.11, 3.41, 23.51], [6.23, 3.6, 23.64], [1.56, 2.7, 24.6], [3.11, 0.0, 24.6], [4.67, 2.7, 24.6], [3.11, 1.8, 25.56], [1.39, 4.4, 25.69], [4.83, 4.4, 25.69], [6.23, 1.99, 25.69], [6.22, 0.01, 26.83], [0.0, 3.58, 27.48], [1.73, 4.58, 28.62], [4.52, 4.58, 28.62], [6.21, 1.6, 28.61], [3.11, 1.79, 28.73], [4.65, 0.9, 29.72], [3.12, 3.57, 29.72], [1.56, 0.91, 29.69], [0.01, 10.78, 30.68], [4.53, 2.6, 30.72], [1.68, 2.6, 30.74], [3.08, 0.15, 30.74], [6.19, 3.5, 31.95], [3.11, 5.4, 7.58], [4.86, 6.4, 8.23], [1.36, 6.41, 8.22], [0.0, 8.77, 8.22], [3.11, 8.99, 8.3], [4.68, 8.09, 9.29], [6.23, 5.4, 9.29], [1.55, 8.09, 9.29], [6.22, 7.2, 10.28], [4.52, 9.8, 10.37], [1.71, 9.8, 10.37], [3.11, 7.37, 10.37], [3.11, 5.4, 11.55], [3.11, 8.99, 12.16], [4.83, 9.98, 13.3], [1.39, 9.98, 13.3], [3.11, 7.0, 13.3], [6.23, 7.19, 13.43], [1.56, 6.29, 14.39], [0.0, 8.99, 14.39], [4.67, 6.29, 14.39], [3.11, 5.39, 15.36], [1.39, 8.0, 15.49], [4.83, 8.0, 15.49], [6.23, 5.58, 15.49], [3.11, 8.99, 16.62], [0.0, 7.19, 17.27], [1.72, 8.18, 18.41], [4.51, 8.18, 18.41], [3.11, 10.6, 18.41], [6.23, 10.79, 18.53], [1.56, 9.89, 19.5], [3.11, 7.19, 19.5], [4.67, 9.89, 19.5], [3.11, 8.99, 20.46], [4.51, 6.2, 20.59], [1.72, 6.2, 20.59], [6.23, 9.18, 20.59], [0.0, 7.19, 21.72], [3.11, 5.39, 22.38], [4.83, 6.39, 23.51], [1.39, 6.39, 23.51], [0.0, 8.8, 23.51], [3.11, 8.99, 23.64], [4.67, 8.09, 24.6], [0.0, 5.39, 24.6], [1.56, 8.09, 24.6], [0.0, 7.19, 25.56], [4.51, 9.79, 25.69], [1.72, 9.79, 25.69], [3.11, 7.38, 25.69], [3.12, 5.37, 26.81], [3.12, 8.99, 27.46], [4.83, 9.96, 28.63], [1.39, 9.99, 28.58], [3.17, 6.98, 28.59], [0.04, 7.18, 28.7], [1.62, 6.28, 29.66], [0.03, 9.01, 29.66], [4.71, 6.27, 29.68], [3.15, 5.39, 30.67], [1.5, 8.04, 30.71], [4.91, 7.97, 30.82], [0.05, 5.6, 30.81], [3.19, 9.06, 31.96], [0.95, 0.52, 56.42], [4.2, 2.47, 55.56], [1.16, 7.76, 55.58], [4.23, 4.29, 55.35], [5.88, 1.51, 55.51], [1.22, 9.7, 55.52], [2.79, 6.92, 55.4], [2.53, 1.42, 55.54], [5.75, 6.89, 55.43], [1.05, 4.16, 55.34], [4.26, 9.64, 55.28], [5.76, 10.47, 54.13], [2.73, 10.48, 54.26], [1.11, 2.48, 54.24], [2.65, 5.15, 54.49], [5.77, 5.13, 54.35], [4.25, 7.79, 54.35], [1.16, 0.64, 53.22], [4.33, 6.08, 53.15], [5.87, 3.35, 53.1], [2.75, 8.76, 53.1], [4.19, 0.56, 53.12], [2.56, 3.31, 53.12], [1.09, 5.87, 53.16], [5.68, 8.73, 53.11], [4.19, 2.44, 52.51], [1.07, 7.72, 52.53], [4.27, 9.59, 51.84], [1.21, 4.29, 51.87], [1.31, 0.72, 51.13], [4.43, 6.11, 51.13], [1.27, 2.61, 50.54], [2.93, 10.52, 50.54], [4.39, 8.01, 50.54], [6.05, 5.13, 50.54], [5.83, 10.52, 50.56], [2.72, 5.13, 50.56], [4.29, 2.44, 50.54], [1.18, 7.83, 50.54], [2.8, 8.77, 49.4], [5.92, 8.77, 49.4], [4.36, 0.68, 49.4], [5.92, 3.38, 49.4], [2.8, 3.38, 49.4], [1.24, 6.07, 49.4], [4.43, 9.71, 48.26], [1.31, 4.32, 48.26], [2.89, 1.63, 48.25], [6.0, 7.02, 48.25], [1.22, 9.54, 48.26], [5.78, 1.62, 48.26], [4.33, 4.14, 48.26], [2.67, 7.02, 48.26], [1.18, 0.64, 47.67], [4.29, 6.03, 47.67], [1.29, 7.9, 46.96], [4.4, 2.5, 46.96], [4.52, 9.76, 46.25], [1.41, 4.37, 46.25], [4.48, 0.87, 45.65], [6.14, 8.78, 45.66], [1.37, 6.26, 45.65], [3.03, 3.39, 45.66], [2.81, 8.78, 45.68], [5.92, 3.38, 45.68], [1.27, 0.7, 45.66], [4.39, 6.09, 45.66], [6.01, 7.03, 44.52], [2.9, 7.03, 44.52], [1.34, 9.72, 44.52], [2.9, 1.63, 44.52], [6.01, 1.63, 44.52], [4.45, 4.33, 44.52], [1.41, 7.97, 43.38], [4.52, 2.57, 43.38], [6.1, 10.67, 43.37], [2.98, 5.28, 43.37], [4.43, 7.79, 43.38], [2.76, 10.67, 43.38], [1.31, 2.4, 43.38], [5.88, 5.27, 43.38], [4.38, 9.68, 42.79], [1.27, 4.29, 42.79], [4.5, 6.15, 42.08], [1.38, 0.76, 42.08], [1.5, 8.02, 41.37], [4.62, 2.63, 41.37], [1.46, 9.91, 40.77], [3.12, 7.04, 40.78], [4.58, 4.52, 40.77], [0.01, 1.65, 40.78], [6.02, 7.03, 40.8], [2.9, 1.64, 40.8], [4.48, 9.74, 40.78], [1.37, 4.35, 40.78], [2.99, 5.28, 39.64], [6.11, 5.28, 39.64], [4.55, 7.98, 39.64], [6.11, 10.68, 39.64], [2.99, 10.68, 39.64], [1.43, 2.59, 39.64], [4.62, 6.22, 38.5], [1.5, 0.83, 38.5], [3.08, 8.93, 38.49], [6.19, 3.54, 38.49], [1.41, 6.05, 38.5], [5.97, 8.92, 38.5], [4.52, 0.66, 38.5], [2.86, 3.53, 38.5], [1.37, 7.95, 37.95], [4.48, 2.55, 37.89], [1.55, 4.42, 37.2], [4.64, 9.86, 37.19], [4.72, 6.29, 36.54], [1.61, 0.9, 36.5], [4.69, 8.17, 35.93], [0.11, 5.32, 35.97], [1.58, 2.79, 35.93], [3.23, 10.71, 35.91], [3.05, 5.3, 35.84], [6.13, 10.73, 35.87], [1.43, 7.99, 35.9], [4.55, 2.59, 35.86], [6.16, 3.51, 34.95], [3.05, 3.49, 34.64], [1.51, 6.22, 34.77], [3.05, 8.93, 34.95], [6.2, 8.98, 34.75], [4.63, 0.85, 34.63], [1.51, 4.48, 33.67], [4.66, 9.81, 33.67], [6.12, 7.11, 33.74], [3.09, 1.73, 33.62], [4.66, 4.29, 33.64], [2.88, 7.24, 33.61], [1.51, 9.67, 33.58], [6.12, 1.81, 33.61], [4.37, 6.12, 33.61], [1.46, 0.78, 33.32], [0.23, 7.27, 31.92]], "relaxed_positions_A": [[6.22, 0.0, 7.58], [1.75, 1.01, 8.23], [4.47, 1.02, 8.22], [3.11, 3.38, 8.22], [0.0, 3.6, 8.3], [1.56, 2.7, 9.29], [3.11, 0.01, 9.29], [4.66, 2.7, 9.29], [3.11, 1.8, 10.28], [1.4, 4.41, 10.37], [4.82, 4.41, 10.37], [6.23, 1.98, 10.37], [0.0, 0.0, 11.55], [6.23, 3.6, 12.16], [1.72, 4.59, 13.3], [4.51, 4.59, 13.3], [0.0, 1.61, 13.3], [3.11, 1.8, 13.43], [4.67, 0.9, 14.39], [3.11, 3.6, 14.39], [1.56, 0.9, 14.39], [0.0, 0.0, 15.36], [4.51, 2.6, 15.49], [1.72, 2.6, 15.49], [3.11, 0.19, 15.49], [0.0, 3.6, 16.62], [3.11, 1.8, 17.27], [4.83, 2.79, 18.41], [1.39, 2.79, 18.41], [0.0, 5.21, 18.41], [3.11, 5.39, 18.53], [4.67, 4.49, 19.5], [0.0, 1.8, 19.5], [1.56, 4.49, 19.5], [0.0, 3.6, 20.46], [1.39, 0.8, 20.59], [4.83, 0.8, 20.59], [3.11, 3.78, 20.59], [3.11, 1.8, 21.72], [0.0, 0.0, 22.38], [1.72, 0.99, 23.51], [4.51, 0.99, 23.51], [3.11, 3.41, 23.51], [6.23, 3.6, 23.64], [1.56, 2.7, 24.6], [3.11, 0.0, 24.6], [4.67, 2.7, 24.6], [3.11, 1.8, 25.56], [1.39, 4.4, 25.69], [4.83, 4.4, 25.69], [6.23, 1.99, 25.69], [6.22, 0.01, 26.83], [-0.0, 3.58, 27.49], [1.72, 4.59, 28.61], [4.51, 4.59, 28.61], [6.2, 1.6, 28.6], [3.11, 1.79, 28.74], [4.65, 0.89, 29.71], [3.11, 3.57, 29.71], [1.55, 0.91, 29.69], [0.0, 10.78, 30.65], [4.54, 2.61, 30.71], [1.68, 2.6, 30.74], [3.07, 0.16, 30.75], [6.18, 3.51, 31.91], [3.11, 5.4, 7.58], [4.86, 6.4, 8.23], [1.36, 6.41, 8.22], [0.0, 8.77, 8.22], [3.11, 8.99, 8.3], [4.68, 8.09, 9.29], [6.23, 5.4, 9.29], [1.55, 8.09, 9.29], [6.22, 7.2, 10.28], [4.52, 9.8, 10.37], [1.71, 9.8, 10.37], [3.11, 7.37, 10.37], [3.11, 5.4, 11.55], [3.11, 8.99, 12.16], [4.83, 9.98, 13.3], [1.39, 9.98, 13.3], [3.11, 7.0, 13.3], [6.23, 7.19, 13.43], [1.56, 6.29, 14.39], [0.0, 8.99, 14.39], [4.67, 6.29, 14.39], [3.11, 5.39, 15.36], [1.39, 8.0, 15.49], [4.83, 8.0, 15.49], [6.23, 5.58, 15.49], [3.11, 8.99, 16.62], [0.0, 7.19, 17.27], [1.72, 8.18, 18.41], [4.51, 8.18, 18.41], [3.11, 10.6, 18.41], [6.23, 10.79, 18.53], [1.56, 9.89, 19.5], [3.11, 7.19, 19.5], [4.67, 9.89, 19.5], [3.11, 8.99, 20.46], [4.51, 6.2, 20.59], [1.72, 6.2, 20.59], [6.23, 9.18, 20.59], [0.0, 7.19, 21.72], [3.11, 5.39, 22.38], [4.83, 6.39, 23.51], [1.39, 6.39, 23.51], [0.0, 8.8, 23.51], [3.11, 8.99, 23.64], [4.67, 8.09, 24.6], [0.0, 5.39, 24.6], [1.56, 8.09, 24.6], [0.0, 7.19, 25.56], [4.51, 9.79, 25.69], [1.72, 9.79, 25.69], [3.11, 7.38, 25.69], [3.12, 5.37, 26.8], [3.11, 8.99, 27.47], [4.82, 9.94, 28.63], [1.38, 9.98, 28.58], [3.16, 6.98, 28.59], [0.03, 7.18, 28.72], [1.61, 6.28, 29.66], [0.02, 9.01, 29.66], [4.7, 6.27, 29.68], [3.15, 5.39, 30.65], [1.5, 8.04, 30.71], [4.9, 7.97, 30.82], [0.05, 5.6, 30.8], [3.19, 9.06, 31.93], [0.97, 0.54, 56.41], [4.22, 2.49, 55.55], [1.18, 7.78, 55.57], [4.24, 4.31, 55.34], [5.9, 1.53, 55.5], [1.23, 9.72, 55.52], [2.81, 6.94, 55.4], [2.54, 1.44, 55.54], [5.76, 6.91, 55.42], [1.06, 4.18, 55.33], [4.27, 9.66, 55.28], [5.77, 10.49, 54.12], [2.74, 10.5, 54.25], [1.12, 2.5, 54.24], [2.66, 5.17, 54.48], [5.78, 5.15, 54.34], [4.27, 7.81, 54.35], [1.18, 0.66, 53.21], [4.34, 6.1, 53.14], [5.88, 3.37, 53.09], [2.76, 8.78, 53.09], [4.2, 0.58, 53.11], [2.57, 3.33, 53.11], [1.11, 5.89, 53.15], [5.7, 8.75, 53.1], [4.2, 2.46, 52.5], [1.08, 7.74, 52.52], [4.28, 9.6, 51.83], [1.22, 4.31, 51.87], [1.33, 0.74, 51.12], [4.44, 6.13, 51.12], [1.28, 2.63, 50.53], [2.94, 10.54, 50.53], [4.4, 8.02, 50.53], [6.06, 5.15, 50.53], [5.84, 10.54, 50.55], [2.73, 5.15, 50.55], [4.3, 2.46, 50.54], [1.19, 7.85, 50.54], [2.81, 8.79, 49.39], [5.93, 8.79, 49.39], [4.37, 0.7, 49.39], [5.93, 3.4, 49.39], [2.81, 3.4, 49.39], [1.26, 6.09, 49.39], [4.44, 9.73, 48.25], [1.32, 4.34, 48.25], [2.9, 1.65, 48.24], [6.01, 7.04, 48.24], [1.23, 9.55, 48.26], [5.8, 1.64, 48.26], [4.34, 4.16, 48.26], [2.68, 7.04, 48.26], [1.19, 0.66, 47.66], [4.3, 6.05, 47.66], [1.3, 7.92, 46.95], [4.42, 2.52, 46.95], [4.53, 9.78, 46.24], [1.42, 4.39, 46.24], [4.49, 0.89, 45.65], [6.15, 8.8, 45.65], [1.38, 6.28, 45.65], [3.04, 3.41, 45.65], [2.82, 8.8, 45.67], [5.94, 3.4, 45.67], [1.28, 0.72, 45.65], [4.4, 6.11, 45.65], [6.02, 7.05, 44.51], [2.91, 7.05, 44.51], [1.35, 9.74, 44.51], [2.91, 1.65, 44.51], [6.02, 1.65, 44.51], [4.47, 4.35, 44.51], [1.42, 7.99, 43.37], [4.53, 2.59, 43.37], [6.11, 10.69, 43.36], [2.99, 5.3, 43.36], [4.44, 7.81, 43.37], [2.78, 10.69, 43.37], [1.32, 2.42, 43.37], [5.89, 5.29, 43.37], [4.4, 9.7, 42.78], [1.28, 4.31, 42.78], [4.51, 6.17, 42.07], [1.4, 0.78, 42.07], [1.51, 8.04, 41.36], [4.63, 2.65, 41.36], [1.47, 9.93, 40.77], [3.13, 7.06, 40.77], [4.59, 4.54, 40.77], [0.02, 1.66, 40.77], [6.03, 7.05, 40.79], [2.92, 1.66, 40.79], [4.49, 9.76, 40.77], [1.38, 4.37, 40.77], [3.0, 5.3, 39.63], [6.12, 5.3, 39.63], [4.56, 8.0, 39.63], [6.12, 10.7, 39.63], [3.0, 10.7, 39.63], [1.45, 2.61, 39.63], [4.63, 6.24, 38.49], [1.51, 0.85, 38.49], [3.09, 8.95, 38.48], [6.2, 3.56, 38.48], [1.42, 6.07, 38.49], [5.99, 8.94, 38.49], [4.53, 0.68, 38.49], [2.87, 3.55, 38.49], [1.39, 7.97, 37.92], [4.5, 2.57, 37.86], [1.55, 4.43, 37.19], [4.65, 9.88, 37.18], [4.73, 6.3, 36.54], [1.62, 0.91, 36.49], [4.71, 8.19, 35.92], [0.12, 5.33, 35.96], [1.6, 2.81, 35.92], [3.25, 10.73, 35.9], [3.07, 5.32, 35.83], [6.14, 10.74, 35.87], [1.45, 8.01, 35.89], [4.57, 2.6, 35.85], [6.18, 3.52, 34.93], [3.07, 3.51, 34.63], [1.53, 6.23, 34.76], [3.06, 8.95, 34.93], [6.21, 9.0, 34.74], [4.65, 0.87, 34.62], [1.52, 4.49, 33.67], [4.67, 9.83, 33.65], [6.13, 7.13, 33.75], [3.11, 1.75, 33.63], [4.67, 4.31, 33.62], [2.89, 7.25, 33.61], [1.52, 9.69, 33.57], [6.14, 1.82, 33.6], [4.39, 6.14, 33.63], [1.48, 0.81, 33.26], [0.23, 7.27, 31.92]], "largest_force_eV_per_A": 0.056}, "notes_on_the_results": {"warnings": ["Zn₂SnO₄'s bare levels, and so the dipole, are those of its partly filled plane, and may be far from a real surface's. So may the line-up, where the crystals hardly bond.", "The joined cell has rearranged, moving an atom of Zn in Zn₂SnO₄ by 1.6 Å, and another search could end elsewhere.", "The crystals have begun to react or mix, and the values include that. These atoms have lost at least half of their shortest bonds to their own crystal, and are bonded to the other: 1 Zn of Zn₂SnO₄ (from O to O).", "Alone, the slab of Ca₂Pt₃O₈ has rearranged, moving an atom of Ca by 1.4 Å. Its bare levels are that slab's, and the work is measured against it.", "Alone, the slab of Zn₂SnO₄ has rearranged, moving an atom of Zn by 2.0 Å. Its bare levels are that slab's, and the work is measured against it.", "The joined cell is the search's own, and wasn't started again from the lower bare film, so it may not be the lowest. A lower one would have a higher work, and could have another line-up and dipole.", "The comparison with measurements had each search's own bare slabs and joined cell, so it doesn't test a work that is found this way."]}, "run_times": ["structure search with the learned potential PET-MAD and D3 (270 atoms): 581 s on 16 vCPUs (Intel Xeon).", "r²SCAN+rVV10 potentials and edges of a bulk crystal in our DFT code, 2 runs (13 to 14 atoms): 8 to 10 s each on 16 vCPUs (AMD EPYC, Intel Xeon).", "HSE06 band edges of a bulk crystal in our DFT code, 2 runs (13 to 14 atoms): 10 to 15 s each on 16 vCPUs (AMD EPYC).", "r²SCAN+rVV10 relaxation of a slab in our DFT code, 3 runs (130 to 270 atoms): 186 to 2,366 s each on 16 vCPUs (AMD EPYC, Intel Xeon).", "r²SCAN+rVV10 single point of a slab in our DFT code, 3 runs (130 to 270 atoms): 173 to 845 s each on 16 vCPUs (Intel Xeon).", "r²SCAN+rVV10 relaxation of the film that starts from the table's slab in our DFT code (140 atoms): 245 s on 16 vCPUs (Intel Xeon).", "r²SCAN+rVV10 single point of the film that starts from the table's slab in our DFT code (140 atoms): 337 s on 16 vCPUs (Intel Xeon).", "HSE06 band edges of Ca₂Pt₃O₈, at listed points and over the zone, in our DFT code (13 atoms): 19 s on 16 vCPUs (AMD EPYC).", "HSE06 band edges of Zn₂SnO₄, at listed points and over the zone, in our DFT code (14 atoms): 13 s on 16 vCPUs (Intel Xeon)."]}